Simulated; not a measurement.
{"formula": "YAg4Al8", "space_group": "I4/mmm", "property": "orbital make-up of the electronic states", "method": {"name": "r²SCAN, with Löwdin's projections of the states", "program": "our DFT code", "known_error": "In our tests on 61 crystals, our DFT code and VASP agreed within 0.05 eV on a centre and 1 point on a share nine times in ten, but another choice of orbitals often changes a share by 10 to 60% of itself, and typically moves a centre by 0.1 eV, or by 0.3 for an early metal's d and 0.7 for a metal's p."}, "notes": ["Our DFT code projects the states on free atoms' orbitals, made orthogonal by Löwdin's method, and our own script averages over energy, so counts and shares are approximate.", "A shell's centre is the mean energy of the middle 80% of its filled states, over all its element's atoms, and its marks are the means around their 10% and 90% points. Its count includes its share of the bonds, so a formally empty shell has one too.", "Energies are from the Fermi level, and states are counted down to −12 eV, or −17 for Y 4d and Al 3p. A shell may have gaps between its marks, so its centre is a mean and needn't be a level. Weight in a distant band can pull a mark far out, and the centre too.", "Densities of states are of both spins, and are converged to about 5%, except beside narrow peaks and in dips. Those at the Fermi level are averaged over about 0.1 eV, so beside a steep edge they take in its tail.", "The rest of the states lies in shells that aren't named, such as most elements' outer s, or in no orbital, as between the atoms. Most metals' empty p shells aren't projected on, so their neighbours' counts and shares take in part of that weight.", "The d shell of Y is wide enough to take in part of the neighbours' states, so its weight in the filled states and at the Fermi level can be too high."], "values": {"filled_shells": {"Y 4d": {"electrons_per_atom": 2.4, "centre_eV": -2.46, "lower_mark_eV": -6.8, "upper_mark_eV": -0.5}, "Ag 4d": {"electrons_per_atom": 9.7, "centre_eV": -6.58, "lower_mark_eV": -7.7, "upper_mark_eV": -5.0}, "Al 3p": {"electrons_per_atom": 2.3, "centre_eV": -4.26, "lower_mark_eV": -8.4, "upper_mark_eV": -1.1}}, "states_at_the_fermi_level_per_eV_per_atom": 0.26, "mean_states_per_eV_per_atom_in_ranges_from_the_fermi_level": {"−1.5 to 0 eV": 0.24, "−0.3 to 0 eV": 0.24, "0 to 0.3 eV": 0.26, "0 to 1.5 eV": 0.44}, "shares_at_the_fermi_level_percent": {"Al 3p": 43, "Y 4d": 18, "Ag 4d": 6, "the rest": 32}, "states_at_the_fermi_level_per_eV_per_atom_of_its_element": {"Y 4d": 0.62, "Ag 4d": 0.055, "Al 3p": 0.18}}, "structure": {"cell": {"a": 9.089, "c": 5.459}, "sites": [["Y", "2a", 0, 0, 0], ["Ag", "8f", 0.25, 0.25, 0.25], ["Al", "8i", 0.3538, 0, 0], ["Al", "8j", 0.2836, 0.5, 0]], "relaxed_in": "r²SCAN", "starting_structure": "a guess, made by putting other elements into another crystal's structure, and relaxing or resizing it with learned potentials"}, "ground_state": {"method": "r²SCAN", "program": "our DFT code", "energy_above_hull_meV_per_atom": 25, "magnetic_order": "none"}, "notes_on_the_results": {"notes": ["Within 1.5 eV of the Fermi level the density of states, per eV and atom and averaged over about 0.1 eV, is highest (0.58) at +1.30 eV. Within 1.5 eV of the Fermi level it is lowest (0.22) at −0.25 eV."]}, "run_times": {"this_property": ["Our DFT code, r²SCAN single point with density of states (13 atoms, 8×8×8 k-mesh, 14×14×14 k-mesh for the density of states): 22 s on 16 vCPUs (AMD EPYC)."]}}